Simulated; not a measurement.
{"property": "how strain changes a point defect's energies", "host": "β-Si3N4", "formula": "Si3N4", "defect": "Sn on a site of Si", "symbol": "Sn_Si", "method": "Plane-wave PAW DFT, in a supercell of 168 sites with one k-point away from Γ, Gaussian smearing of 0.01 eV and no symmetry, at 0 K and without vibrations, dispersion or spin–orbit coupling. Each charge starts from its own lowest site, structure and spin, which a search of many sites, rebonded shapes and random moves had found in r²SCAN and HSE06, without strain and with an older build. HSE06 relaxed the atoms to 0.005 eV/Å without strain, and to 0.01 at each strain of the series. DD-r²SCAN and r²SCAN each moved the atoms again, without strain. Each method has its own lattice and elastic constants, and its cutoff's middle is 510 eV in HSE06, 570 eV in DD-r²SCAN and 570 eV in r²SCAN. DD-r²SCAN is a dielectric-dependent global hybrid on r²SCAN, whose 24.8% of exact exchange is the inverse of r²SCAN's optical permittivity. Each relaxed cell was searched for lower electronic states. A strained one starts from the unstrained structure and magnetic order, so another form may come lower under strain. Dipoles come from the stress less the perfect supercell's, averaged over the defect's own symmetry. Charged formation energies have Kumagai and Oba's correction, with r²SCAN's static permittivity and its slope in the strain. Their dipoles take the band edge's own slope, in place of the program's estimated offset.", "known_error": "Against measurements, and as a share of their mean size, HSE06 missed the volumes of 12 dopants in Si, Ge, GaAs and diamond by 20% on average, the pressure shifts of 16 levels in Si, Ge, GaAs and InP by 19%, and the traceless dipoles of 6 defects in Si and diamond by 26%, with every clear sign right. Most of those levels' shifts are largely the band's own. No other host was checked, and so no oxide or nitride.", "definitions": "Strain and stress are positive in tension. The conventional cell's a lies along x and its b in the plane of x and y, and tensors are listed as xx, yy, zz, yz, xz and xy. The elastic dipole is minus the formation energy's slope in the strain, with the atoms' chemical potentials fixed. The relaxation volume is that energy's slope in the pressure, where 1 Å³ is 6.24 meV/GPa. It's the crystal's change of volume at a fixed number of sites. An atom's listed neighbours are only its nearest, and may leave out bonds that are over about a tenth longer. A charged defect's values depend on where its electrons go, and have the Fermi level tied to the valence band's top unless they name the conduction band. Where a strain splits either edge, dipoles and slopes take its mean, while the series takes the highest valence state and the lowest conduction one. Under biaxial strain the crystal is a film on the named plane with a free face, and under uniaxial stress a bar along the named direction with free sides, both by linear elasticity. Slopes are for the printed orientation under each equivalent plane or direction. The series takes at each sign the one that lowers the energy most, as if the defect could turn. Each charge is oriented and turned by itself, so the difference of two charges' printed slopes needn't be a level's. The values hold only for the printed form and its copies under the host's symmetry. Any form on an unlike site or along an unlike bond wasn't strained, though it can lie close in energy and have slopes of the other sign.", "notes": [], "host_crystal": {"space_group": "P6_3/m", "a_b_c_Å": {"HSE06": [7.598, 7.598, 2.903], "DD-r²SCAN": [7.566, 7.566, 2.892], "r²SCAN": [7.605, 7.605, 2.906]}, "volume_per_atom_Å3": {"HSE06": 10.36, "DD-r²SCAN": 10.24, "r²SCAN": 10.4}, "bulk_modulus_GPa": {"HSE06": 257, "DD-r²SCAN": 269, "r²SCAN": 254}, "elastic_constants_in_HSE06_GPa": {"C11": 439, "C12": 199, "C13": 116, "C33": 571, "C44": 109, "C66": 120}, "band_gap_eV": {"HSE06": 5.78, "DD-r²SCAN": 7.01, "r²SCAN": 4.99}, "gap_under_pressure_meV_per_GPa": {"HSE06": 13.8, "DD-r²SCAN": 14.1, "r²SCAN": 14.4}, "dipole_to_add_per_unit_charge_for_the_conduction_band_in_HSE06_eV": [-4.3, -4.3, 21.1, 0.0, 0.0, 0.0]}, "states": [{"charge": 0, "net_spin_μB": 0, "structure_in_HSE06": {"point_group_within_0.1_Å": "m", "in_words": "One Sn has 4 N at 1.96 to 1.98 Å, and lies on a site of Si, which in the perfect crystal has 4 neighbours at a mean 1.73 Å.", "nearest_atoms_Å": ["Sn 0.00 0.00 0.00", "N -0.10 1.02 -1.67", "N 1.51 -1.25 0.00", "N -0.10 1.02 1.67", "N -1.59 -1.17 0.00"]}, "Bader_charges_and_volumes_in_HSE06": "Sn +2.25 e and 11.7 Å³; the perfect host's N -2.39 e and 15.7 Å³; the perfect host's Si +3.19 e and 3.2 Å³", "elastic_dipole_eV": {"HSE06": [16.4, 19.0, 20.1, 0.0, 0.0, -0.9], "DD-r²SCAN": [17.0, 19.6, 20.8, 0.0, 0.0, -1.0], "r²SCAN": [16.4, 19.1, 20.3, 0.0, 0.0, -1.0]}, "relaxation_volume_Å3": {"HSE06": 11.5, "DD-r²SCAN": 11.4, "r²SCAN": 11.7}, "slopes_of_the_formation_energy": {"meV_per_%_of_biaxial_strain": {"(0 0 1)": {"HSE06": -272, "DD-r²SCAN": -282, "r²SCAN": -275}}, "meV_per_%_of_strain_under_uniaxial_stress": {"[1 0 0]": {"HSE06": -60, "DD-r²SCAN": -62, "r²SCAN": -60}, "[1 1 0]": {"HSE06": -76, "DD-r²SCAN": -78, "r²SCAN": -77}, "[0 1 0]": {"HSE06": -99, "DD-r²SCAN": -103, "r²SCAN": -102}}}}, {"charge": -2, "net_spin_μB": 0, "structure_in_HSE06": {"point_group_within_0.1_Å": "m", "in_words": "One Sn lies between the sites, with 3 N at 2.11 to 2.16 Å. A site of Si, which in the perfect crystal has 4 neighbours at a mean 1.73 Å, is empty, with 4 N at 1.82 to 1.96 Å from its middle.", "nearest_atoms_Å": ["Sn -0.75 -0.49 0.00", "N 2.42 1.20 0.00", "N -0.27 0.93 -1.55", "N -0.27 0.93 1.55", "N 1.14 -1.43 0.00"]}, "Bader_charges_and_volumes_in_HSE06": "Sn +1.22 e and 18.7 Å³", "elastic_dipole_eV": {"HSE06": [18.1, 20.1, 9.7, 0.0, 0.0, -10.8], "DD-r²SCAN": [18.9, 21.1, 9.7, 0.0, 0.0, -11.5], "r²SCAN": [18.7, 20.6, 9.4, 0.0, 0.0, -11.0]}, "relaxation_volume_Å3": {"HSE06": 10.1, "DD-r²SCAN": 10.0, "r²SCAN": 10.4}, "relaxation_volume_with_the_Fermi_level_at_the_conduction_band_Å3": {"HSE06": 5.7, "DD-r²SCAN": 5.5, "r²SCAN": 5.8}, "slopes_of_the_formation_energy": {"meV_per_%_of_biaxial_strain": {"(0 0 1)": {"HSE06": -343, "DD-r²SCAN": -361, "r²SCAN": -355}}, "meV_per_%_of_strain_under_uniaxial_stress": {"[1 0 0]": {"HSE06": -85, "DD-r²SCAN": -88, "r²SCAN": -89}, "[1 1 0]": {"HSE06": 28, "DD-r²SCAN": 30, "r²SCAN": 26}, "[0 1 0]": {"HSE06": -239, "DD-r²SCAN": -254, "r²SCAN": -245}}}}], "levels": [{"transition": "(0/-2)", "above_the_valence_band_eV": {"HSE06": 4.26, "DD-r²SCAN": 4.88, "r²SCAN": 3.54}, "growth_of_its_distance_from_the_valence_band_meV_per_GPa": {"HSE06": -4, "DD-r²SCAN": -4, "r²SCAN": -4}, "growth_of_its_distance_from_the_conduction_band_meV_per_GPa": {"HSE06": 18, "DD-r²SCAN": 18, "r²SCAN": 18}}], "agreement_of_the_methods": "Each of the defect's volumes and slopes has 3 methods. Of the 13 that aren't close to zero, they agree on every sign, and their range is a median 4% of the largest size. They agree on the order of the charges' volumes.", "series_in_HSE06": {"hydrostatic_pressure": {"volume_change_%": [-1.5, 0.0, 1.5], "pressure_GPa": [3.96, 0.0, -3.74], "band_gap_eV": [5.837, 5.784, 5.731], "charge_0": {"change_in_formation_energy_meV": [280, 0, -273], "mean_distance_from_Sn_to_its_4_nearest_N_Å": [1.959, 1.967, 1.975]}, "charge_-2": {"change_in_formation_energy_meV": [236, 0, -249], "mean_distance_from_Sn_to_its_3_nearest_N_Å": [2.133, 2.141, 2.15]}, "(0/-2)_above_the_valence_band_eV": [4.238, 4.26, 4.272]}, "biaxial_strain_on_(0 0 1)": {"strain_%": [-2.0, -1.0, 0.0, 1.0, 2.0], "stress_GPa": [-12.24, -6.02, 0.0, 5.8, 11.34], "volume_change_per_unit_strain": 1.59, "band_gap_eV": [5.433, 5.61, 5.784, 5.918, 5.763], "rise_of_the_valence_top_beyond_its_mean_slope_meV": [2, 1, 0, 1, 4], "charge_0": {"change_in_formation_energy_meV": [543, 272, 0, -271, -539], "mean_distance_from_Sn_to_its_4_nearest_N_Å": [1.952, 1.959, 1.967, 1.975, 1.984]}, "charge_-2": {"change_in_formation_energy_meV": [622, 326, 0, -356, -742], "mean_distance_from_Sn_to_its_3_nearest_N_Å": [2.124, 2.133, 2.141, 2.15, 2.158]}, "(0/-2)_above_the_valence_band_eV": [4.299, 4.287, 4.26, 4.217, 4.158]}, "uniaxial_stress_along_[1 0 0]_unless_another_is_named": {"strain_%": [-1.0, 0.0, 1.0], "stress_GPa": [-3.38, 0.0, 3.43], "volume_change_per_unit_strain": 0.46, "band_gap_eV": [5.732, 5.784, 5.831], "charge_0": {"direction": ["[1 0 0]", null, "[0 1 0]"], "change_in_formation_energy_meV": [56, 0, -100], "mean_distance_from_Sn_to_its_4_nearest_N_Å": [1.966, 1.967, 1.971]}, "charge_-2": {"direction": ["[1 1 0]", null, "[0 1 0]"], "change_in_formation_energy_meV": [-33, 0, -236], "mean_distance_from_Sn_to_its_3_nearest_N_Å": [2.141, 2.141, 2.145]}, "(0/-2)_above_the_valence_band_eV": [4.215, 4.26, 4.192]}}, "run_times": ["HSE06 relaxation and search for lower states of the perfect supercell, in the DFT code (168 atoms): 25 s on one H200.", "HSE06 relaxation and search for lower states, in the DFT code, 2 runs (168 atoms): 26 to 27 s each on one H200.", "HSE06 relaxations and searches for lower states under strain of the perfect supercell, in the DFT code, 4 runs (168 atoms): 36 to 72 s each on one H200.", "HSE06 relaxations and searches for lower states under strain, in the DFT code, 2 runs (168 atoms): 127 to 144 s each on one H200.", "HSE06 relaxations and searches for lower states under strain of the perfect supercell, in the DFT code (168 atoms): 38 s on one H100.", "DD-r²SCAN relaxation and search for lower states of the perfect supercell, in the DFT code (168 atoms): 33 s on one H100.", "DD-r²SCAN relaxation and search for lower states, in the DFT code, 2 runs (168 atoms): 29 to 34 s each on one H200.", "r²SCAN relaxation and search for lower states of the perfect supercell, in the DFT code (168 atoms): 95 s on 8 vCPUs (AMD EPYC).", "r²SCAN relaxation and search for lower states, in the DFT code, 2 runs (168 atoms): 87 to 140 s each on 8 vCPUs (AMD EPYC, Intel Xeon)."]}